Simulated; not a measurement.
{"material": "I-42d CuBSe₂(101) on Cm ScAl₃N₄(010) [wurtzite (11-20)]", "family": "junctions of semiconductors and insulators", "design": {"substrate": "ScAl3N4", "film": "CuBSe2", "fit": 1}, "method": "One abrupt interface between two stoichiometric slabs in vacuum, at 0 K, with the film strained to the substrate. Indices are on the axes of each space group's standard setting. Each crystal was relaxed beforehand in r²SCAN+rVV10 in VASP. The learned potential PET-MAD ranked its faces and endings, and with D3 chose the arrangement, and but for magnetic metals and some other magnets set the film's thinning and inner displacements and each slab's far face, which DFT holds as they are. r²SCAN+rVV10 in our DFT code (PAW, 480 eV, dipole correction) relaxed up to 6 Å on each side of the interface, and the same atoms of each slab alone, for up to three pairs of endings. The values are those of the pair with the highest work of separation less the cost of its two cuts, which is the potential's less what the bare slabs gain in DFT. Band edges are those of the unstrained bulk crystals in HSE06, plus any spin–orbit shift from r²SCAN in VASP, lined up by the atoms' potentials in each slab's middle, and followed to the interface along any field there.", "check_against_measurements": {"summary": "The valence offsets were compared with published measurements on 103 pairs, whatever face was measured, and the conduction offsets on 40, many of them derived from measured gaps. They were 0.91 and 0.93 eV off (root mean square). Half of the valence offsets were within 0.38 eV, but 19 missed by over 1 eV, and the worst by 3.9 eV. Sorted afterwards, those with a face that is said to be made neutral by a partly filled plane, or with a warning of a field, did no better than predicting no change, and those with a gap of over 6 eV were about 1.2 eV off. The work and the dipole are unchecked. About a fifth of the library was added after this comparison: most of its magnets, ordered alloys and semimetals, every crystal of over 24 atoms, and those with Pr, Nd or a noble gas.", "properties": {"valence offset": {"bar": "missed, with a mean error in a change of 0.92 eV, against a bar of 0.35 and 1.76 for predicting no change", "least_change_taken_as_resolved": "0.95 eV"}, "conduction offset": {"bar": "missed, with a mean error in a change of 0.70 eV, against a bar of 0.35 and 1.42 for predicting no change", "least_change_taken_as_resolved": "0.95 eV"}}}, "known_limit": "Our DFT code often warns that a k-mesh, which is shifted off Γ, lacks the crystal's symmetry. For 107 bulk crystals with that warning, the HSE06 gaps were within 0.1 eV of VASP's. Its effect on the slabs is untested.", "warnings": ["ScAl₃N₄ is a small ordered cell, which stands for a crystal whose mixed atoms are usually disordered. Its gap and band edges may differ from a random one's by a few tenths of an eV.", "Nothing tests how far the two crystals would react in time, or whether this interface could be grown. Other faces, endings or oxygen contents can give very different values."], "caution": "Some of these results are doubtful; see the notes after them.", "substrate": {"formula": "ScAl3N4", "space_group": "Cm", "lattice_lengths_A": [11.554, 3.202, 5.592], "face": "(010)", "cells_in_the_ending": 1, "outer_planes_before_relaxing": "ScAl₃N₄, ScAl₃N₄ at 1.6 Å", "on_the_relaxed_bare_face": "each element's outermost atom lies at a depth of 0.0 Å for Sc, 0.1 Å for N and 0.4 Å for Al", "hse06_gap_eV": 5.04, "r2scan_rvv10_gap_without_spin_orbit_coupling_eV": 4.23, "spin_orbit_coupling_included": false, "bare_ionisation_energy_eV": 6.02, "bare_electron_affinity_eV": 0.98}, "film": {"formula": "CuBSe2", "space_group": "I-42d", "lattice_lengths_A": [5.273, 5.273, 9.643], "face": "(101)", "cells_in_the_ending": 1, "outer_planes_before_relaxing": "Cu, Se at 0.6 Å, Cu at 1.2 Å, Se at 1.9 Å", "on_the_relaxed_bare_face": "each element's outermost atom lies at a depth of 0.0 Å for Se, 0.2 Å for Cu and 1.9 Å for B", "note": "The lattice lengths are the unstrained crystal's, and the bare levels the strained film's.", "hse06_gap_eV": 2.34, "r2scan_rvv10_gap_without_spin_orbit_coupling_eV": 1.66, "spin_orbit_coupling_included": true, "bare_ionisation_energy_eV": 5.21, "bare_electron_affinity_eV": 2.86}, "fit": "4 cells of CuBSe₂(101) on 2 of ScAl₃N₄(010), with [010] along [101], in 113.1 Å² and 320 atoms; the film is strained by +1.8% and −4.1% in the plane and +1.6% along its normal", "values": {"valence_offset_eV": 2.01, "conduction_offset_eV": -0.68, "work_of_separation_J_per_m2": 1.38, "shortest_distance_across_A": 1.91, "interface_dipole_eV": 1.2, "alignment": "straddling (type I), with the lower conduction edge in CuBSe₂ and the higher valence edge in CuBSe₂"}, "standard_errors": {}, "definitions": {"valence_offset_eV": "The film's valence edge less the substrate's.", "conduction_offset_eV": "The film's conduction edge less the substrate's.", "work_of_separation_J_per_m2": "The energy to part the interface into two relaxed slabs, with the film still strained.", "shortest_distance_across_A": "The shortest distance between an atom of the substrate and one of the film.", "interface_dipole_eV": "How far joining raises the film's levels against the substrate's, from where a common vacuum level puts them."}, "search": ["the learned potential PET-MAD, with D3's dispersion, relaxed 64 placings of 2 pairs of endings, and has a work of separation of 1.49 J/m² for this one", "ScAl₃N₄ ends, before relaxing and in one cell of its face, in ScAl₃N₄, ScAl₃N₄ at 1.6 Å", "CuBSe₂ ends, before relaxing and in one cell of its face, in Cu, Se at 0.6 Å, Cu at 1.2 Å, Se at 1.9 Å", "ScAl₃N₄'s indices are on its ordered cell's axes, and its (010) is the (11-20) face of its parent wurtzite"], "other_endings": ["in the same DFT with CuBSe₂ ending in Se, B at 0.4 Å, Se at 0.9 Å, B at 1.5 Å, which ranks 0.40 J/m² behind: valence offset +1.34 eV, conduction offset −1.36 eV, dipole +1.03 eV and work of separation 0.98 J/m², with a bare ionisation energy of 5.71 eV for CuBSe₂ and B–N nearest across (its joined cell's furthest atom, of B, moved 0.95 Å)"], "bonding": "shortest distance across 1.91 Å (Cu–N, the film's atom first); contacts within 1.17 times their covalent radii and 0.7 Å of both atoms' shortest: Cu–N 6.2 per nm² at 1.91–1.98 Å, Cu–Al 1.8 per nm² at 2.46–2.53 Å, Se–Al 2.7 per nm² at 2.64–2.74 Å, Se–Sc 2.7 per nm² at 2.72–3.28 Å", "structure": {"cell_A": [[0.0, 10.111, 0.0], [-11.184, 0.0, 0.0], [0.0, 0.0, 50.4]], "symbols": "Sc Al Al Al N N N N Sc Al Al Al N N N N Sc Al Al Al N N N N Sc Al Al Al N N N N Sc Al Al Al N N N N Sc Al Al Al N N N N Sc Al Al Al N N N N Sc Al Al Al N N N N Sc Al Al Al N N N N Sc Al Al Al N N N N Sc Al Al Al N N N N Sc Al Al Al N N N N Sc Al Al Al N N N N Sc Al Al Al N N N N Sc Al Al Al N N N N Sc Al Al Al N N N N Sc Al Al Al N N N N Sc Al Al Al N N N N Sc Al Al Al N N N N Sc Al Al Al N N N N Sc Al Al Al N N N N Sc Al Al Al N N N N Sc Al Al Al N N N N Sc Al Al Al N N N N Se B Se B Se Cu Se Cu Se B Se B Se Cu Se Cu Se B Se B Se Cu Se Cu Se B Se B Se Cu Se Cu Se B Se B Se Cu Se Cu Se B Se B Se Cu Se Cu Se B Se B Se Cu Se Cu Se B Se B Se Cu Se Cu Se B Se B Se Cu Se Cu Se B Se B Se Cu Se Cu Se B Se B Se Cu Se Cu Se B Se B Se Cu Se Cu Se B Se B Se Cu Se Cu Se B Se B Se Cu Se Cu Se B Se B Se Cu Se Cu Se B Se B Se Cu Se Cu", "substrate_atoms": 192, "positions_from_the_learned_potential_A": [[-2.88, 4.99, 6.66], [-1.11, 2.71, 7.24], [-2.58, 0.13, 7.11], [-1.18, 7.66, 7.15], [-0.95, 4.47, 6.95], [-2.73, 1.93, 7.03], [-1.04, 9.41, 6.74], [-2.81, 6.93, 7.02], [-5.57, 10.06, 8.34], [-3.72, 7.6, 8.48], [-5.61, 5.1, 8.44], [-3.76, 2.55, 8.48], [-3.59, 9.51, 8.48], [-5.59, 7.06, 8.49], [-3.86, 4.41, 8.36], [-5.59, 2.03, 8.53], [-2.82, 5.04, 10.01], [-0.91, 2.62, 10.12], [-2.75, 0.04, 10.08], [-0.96, 7.6, 10.11], [-0.82, 4.52, 10.08], [-2.77, 2.01, 10.09], [-1.01, 9.48, 10.02], [-2.81, 7.12, 10.1], [-5.59, 10.11, 11.67], [-3.69, 7.68, 11.67], [-5.56, 5.11, 11.67], [-3.73, 2.54, 11.67], [-3.59, 9.58, 11.67], [-5.55, 7.07, 11.67], [-3.83, 4.41, 11.67], [-5.59, 2.08, 11.67], [-2.79, 5.05, 13.27], [-0.89, 2.63, 13.27], [-2.76, 0.05, 13.27], [-0.93, 7.6, 13.27], [-0.8, 4.53, 13.27], [-2.76, 2.01, 13.27], [-1.04, 9.47, 13.27], [-2.79, 7.13, 13.27], [-5.59, 10.11, 14.87], [-3.69, 7.68, 14.87], [-5.56, 5.11, 14.87], [-3.73, 2.54, 14.87], [-3.59, 9.58, 14.87], [-5.55, 7.07, 14.87], [-3.83, 4.41, 14.87], [-5.59, 2.08, 14.87], [-2.79, 5.05, 16.47], [-0.89, 2.63, 16.47], [-2.76, 0.05, 16.47], [-0.93, 7.6, 16.47], [-0.8, 4.53, 16.47], [-2.76, 2.01, 16.47], [-1.04, 9.47, 16.47], [-2.79, 7.13, 16.47], [-5.59, 10.11, 18.07], [-3.69, 7.68, 18.07], [-5.56, 5.11, 18.07], [-3.73, 2.54, 18.07], [-3.59, 9.58, 18.07], [-5.55, 7.07, 18.07], [-3.83, 4.41, 18.07], [-5.59, 2.08, 18.07], [-2.81, 5.05, 19.7], [-0.91, 2.6, 19.65], [-2.76, 0.04, 19.69], [-0.95, 7.63, 19.66], [-0.82, 4.51, 19.64], [-2.77, 2.01, 19.69], [-1.02, 9.5, 19.74], [-2.79, 7.13, 19.67], [-5.6, 10.1, 21.33], [-3.7, 7.67, 21.25], [-5.54, 5.11, 21.27], [-3.76, 2.55, 21.26], [-3.6, 9.57, 21.3], [-5.56, 7.07, 21.25], [-3.82, 4.43, 21.36], [-5.6, 2.06, 21.23], [-2.87, 5.01, 23.05], [-0.98, 2.56, 22.82], [-2.86, 0.05, 22.95], [-1.0, 7.61, 22.88], [-0.9, 4.46, 22.78], [-2.83, 2.02, 22.92], [-1.14, 9.46, 23.09], [-2.82, 7.08, 22.87], [-5.81, 0.01, 24.69], [-3.85, 7.72, 24.3], [-5.61, 5.13, 24.43], [-3.88, 2.58, 24.42], [-3.86, 9.55, 24.42], [-5.55, 6.99, 24.33], [-3.94, 4.4, 24.73], [-5.62, 1.99, 24.32], [-8.47, 4.99, 6.66], [-6.7, 2.71, 7.24], [-8.17, 0.13, 7.11], [-6.78, 7.66, 7.15], [-6.54, 4.47, 6.95], [-8.33, 1.93, 7.03], [-6.63, 9.41, 6.74], [-8.4, 6.93, 7.02], [-11.16, 10.06, 8.34], [-9.32, 7.6, 8.48], [-0.02, 5.1, 8.44], [-9.35, 2.55, 8.48], [-9.18, 9.51, 8.48], [-11.18, 7.06, 8.49], [-9.46, 4.41, 8.36], [-11.18, 2.03, 8.53], [-8.41, 5.04, 10.01], [-6.5, 2.62, 10.12], [-8.34, 0.04, 10.08], [-6.55, 7.6, 10.11], [-6.41, 4.52, 10.08], [-8.36, 2.01, 10.09], [-6.6, 9.48, 10.02], [-8.4, 7.12, 10.1], [-11.18, 10.11, 11.67], [-9.28, 7.68, 11.67], [-11.15, 5.11, 11.67], [-9.32, 2.54, 11.67], [-9.19, 9.58, 11.67], [-11.14, 7.07, 11.67], [-9.43, 4.41, 11.67], [-11.18, 2.08, 11.67], [-8.39, 5.05, 13.27], [-6.48, 2.63, 13.27], [-8.35, 0.05, 13.27], [-6.53, 7.6, 13.27], [-6.39, 4.53, 13.27], [-8.35, 2.01, 13.27], [-6.63, 9.47, 13.27], [-8.39, 7.13, 13.27], [-11.18, 10.11, 14.87], [-9.28, 7.68, 14.87], [-11.15, 5.11, 14.87], [-9.32, 2.54, 14.87], [-9.19, 9.58, 14.87], [-11.14, 7.07, 14.87], [-9.43, 4.41, 14.87], [-11.18, 2.08, 14.87], [-8.39, 5.05, 16.47], [-6.48, 2.63, 16.47], [-8.35, 0.05, 16.47], [-6.53, 7.6, 16.47], [-6.39, 4.53, 16.47], [-8.35, 2.01, 16.47], [-6.63, 9.47, 16.47], [-8.39, 7.13, 16.47], [-11.18, 10.11, 18.07], [-9.28, 7.68, 18.07], [-11.15, 5.11, 18.07], [-9.32, 2.54, 18.07], [-9.19, 9.58, 18.07], [-11.14, 7.07, 18.07], [-9.43, 4.41, 18.07], [-11.18, 2.08, 18.07], [-8.38, 5.04, 19.66], [-6.48, 2.62, 19.65], [-8.34, 0.05, 19.63], [-6.52, 7.61, 19.65], [-6.38, 4.53, 19.68], [-8.35, 2.02, 19.64], [-6.61, 9.48, 19.7], [-8.37, 7.11, 19.63], [-0.02, 10.06, 21.42], [-9.29, 7.68, 21.16], [-0.0, 5.1, 21.2], [-9.36, 2.54, 21.17], [-9.21, 9.56, 21.16], [-11.18, 7.08, 21.27], [-9.45, 4.42, 21.28], [-0.02, 2.03, 21.26], [-8.34, 5.06, 22.85], [-6.5, 2.59, 22.8], [-8.41, 0.03, 22.76], [-6.53, 7.63, 22.83], [-6.39, 4.49, 22.86], [-8.34, 1.96, 22.73], [-6.67, 9.49, 22.97], [-8.36, 7.12, 22.76], [-0.15, 10.06, 24.78], [-9.45, 7.81, 24.05], [-10.99, 5.09, 24.06], [-9.5, 2.47, 24.05], [-9.55, 9.59, 24.09], [-11.04, 6.91, 24.26], [-9.42, 4.25, 24.33], [-0.02, 1.95, 24.32], [-8.88, 6.72, 43.74], [-7.41, 5.76, 42.85], [-5.58, 6.54, 43.04], [-9.55, 8.0, 42.28], [-7.83, 4.14, 41.83], [-5.99, 7.91, 41.14], [-4.34, 9.47, 40.51], [-8.16, 5.5, 39.92], [-6.33, 6.73, 39.12], [-4.74, 5.46, 38.76], [-8.62, 3.98, 38.16], [-6.9, 7.99, 37.58], [-5.3, 9.25, 37.22], [-9.08, 5.46, 36.39], [-7.33, 6.94, 35.82], [-5.59, 5.46, 35.24], [-9.36, 4.19, 34.42], [-7.75, 7.99, 34.06], [-6.04, 9.04, 33.47], [-4.33, 7.99, 32.88], [-8.32, 6.72, 32.52], [-6.5, 5.46, 31.69], [-4.7, 6.92, 31.15], [-8.63, 7.99, 30.59], [-6.83, 4.11, 29.83], [-5.15, 8.0, 29.43], [-8.93, 6.52, 28.8], [-7.14, 5.44, 28.32], [-5.55, 6.64, 27.99], [-9.7, 4.32, 26.21], [-7.38, 4.72, 26.44], [-6.36, 7.65, 25.96], [-3.29, 9.25, 43.74], [-1.81, 8.28, 42.85], [-11.17, 9.06, 43.04], [-3.96, 0.41, 42.28], [-2.24, 6.67, 41.83], [-0.4, 0.33, 41.14], [-9.93, 1.89, 40.51], [-2.57, 8.03, 39.92], [-0.74, 9.25, 39.12], [-10.33, 7.98, 38.76], [-3.02, 6.51, 38.16], [-1.31, 0.4, 37.58], [-10.89, 1.67, 37.22], [-3.49, 7.99, 36.39], [-1.74, 9.47, 35.82], [-11.18, 7.99, 35.24], [-3.77, 6.72, 34.42], [-2.16, 0.4, 34.06], [-0.45, 1.45, 33.47], [-9.92, 0.4, 32.88], [-2.73, 9.25, 32.52], [-0.91, 7.99, 31.69], [-10.37, 9.47, 31.08], [-2.98, 0.42, 30.54], [-1.17, 6.71, 29.75], [-10.75, 0.37, 29.25], [-3.51, 9.09, 28.74], [-1.87, 7.92, 28.2], [-0.25, 9.2, 27.7], [-3.76, 4.88, 26.59], [-2.45, 6.97, 26.45], [-0.38, 2.71, 26.07], [-8.88, 1.66, 43.74], [-7.41, 0.7, 42.85], [-5.58, 1.48, 43.04], [-9.55, 2.94, 42.28], [-7.83, 9.2, 41.83], [-5.99, 2.86, 41.14], [-4.34, 4.42, 40.51], [-8.17, 0.44, 39.92], [-6.33, 1.67, 39.12], [-4.74, 0.4, 38.76], [-8.62, 9.04, 38.16], [-6.9, 2.93, 37.58], [-5.3, 4.2, 37.22], [-9.08, 0.41, 36.39], [-7.33, 1.88, 35.82], [-5.59, 0.41, 35.24], [-9.36, 9.25, 34.42], [-7.75, 2.93, 34.06], [-6.04, 3.98, 33.47], [-4.33, 2.93, 32.88], [-8.32, 1.67, 32.52], [-6.5, 0.41, 31.69], [-4.74, 1.86, 31.14], [-8.7, 2.8, 30.47], [-6.79, 9.2, 29.84], [-5.28, 2.86, 29.4], [-9.13, 1.44, 28.6], [-7.35, 0.31, 28.3], [-5.75, 1.53, 27.92], [-9.48, 8.02, 27.09], [-7.72, 9.49, 26.52], [-6.27, 2.76, 25.94], [-3.29, 4.19, 43.74], [-1.81, 3.23, 42.85], [-11.17, 4.01, 43.04], [-3.96, 5.47, 42.28], [-2.24, 1.62, 41.83], [-0.4, 5.39, 41.14], [-9.93, 6.94, 40.51], [-2.57, 2.97, 39.92], [-0.74, 4.2, 39.12], [-10.33, 2.93, 38.76], [-3.02, 1.45, 38.16], [-1.31, 5.46, 37.58], [-10.89, 6.72, 37.22], [-3.49, 2.93, 36.39], [-1.74, 4.41, 35.82], [-11.18, 2.93, 35.24], [-3.77, 1.66, 34.42], [-2.16, 5.46, 34.06], [-0.45, 6.51, 33.47], [-9.92, 5.46, 32.88], [-2.73, 4.2, 32.52], [-0.91, 2.93, 31.69], [-10.33, 4.4, 31.09], [-2.96, 5.38, 30.49], [-1.16, 1.69, 29.67], [-10.65, 5.52, 29.36], [-3.57, 3.87, 28.71], [-2.29, 2.39, 28.19], [-0.21, 4.55, 27.68], [-3.48, 9.43, 26.33], [-2.49, 1.6, 26.42], [-0.14, 6.41, 26.12]], "relaxed_positions_A": [[-2.88, 4.99, 6.66], [-1.11, 2.71, 7.24], [-2.58, 0.13, 7.11], [-1.18, 7.66, 7.15], [-0.95, 4.47, 6.95], [-2.73, 1.93, 7.03], [-1.04, 9.41, 6.74], [-2.81, 6.93, 7.02], [-5.57, 10.06, 8.34], [-3.72, 7.6, 8.48], [-5.61, 5.1, 8.44], [-3.76, 2.55, 8.48], [-3.59, 9.51, 8.48], [-5.59, 7.06, 8.49], [-3.86, 4.41, 8.36], [-5.59, 2.03, 8.53], [-2.82, 5.04, 10.01], [-0.91, 2.62, 10.12], [-2.75, 0.04, 10.08], [-0.96, 7.6, 10.11], [-0.82, 4.52, 10.08], [-2.77, 2.01, 10.09], [-1.01, 9.48, 10.02], [-2.81, 7.12, 10.1], [-5.59, 10.11, 11.67], [-3.69, 7.68, 11.67], [-5.56, 5.11, 11.67], [-3.73, 2.54, 11.67], [-3.59, 9.58, 11.67], [-5.55, 7.07, 11.67], [-3.83, 4.41, 11.67], [-5.59, 2.08, 11.67], [-2.79, 5.05, 13.27], [-0.89, 2.63, 13.27], [-2.76, 0.05, 13.27], [-0.93, 7.6, 13.27], [-0.8, 4.53, 13.27], [-2.76, 2.01, 13.27], [-1.04, 9.47, 13.27], [-2.79, 7.13, 13.27], [-5.59, 10.11, 14.87], [-3.69, 7.68, 14.87], [-5.56, 5.11, 14.87], [-3.73, 2.54, 14.87], [-3.59, 9.58, 14.87], [-5.55, 7.07, 14.87], [-3.83, 4.41, 14.87], [-5.59, 2.08, 14.87], [-2.79, 5.05, 16.47], [-0.89, 2.63, 16.47], [-2.76, 0.05, 16.47], [-0.93, 7.6, 16.47], [-0.8, 4.53, 16.47], [-2.76, 2.01, 16.47], [-1.04, 9.47, 16.47], [-2.79, 7.13, 16.47], [-5.59, 10.11, 18.07], [-3.69, 7.68, 18.07], [-5.56, 5.11, 18.07], [-3.73, 2.54, 18.07], [-3.59, 9.58, 18.07], [-5.55, 7.07, 18.07], [-3.83, 4.41, 18.07], [-5.59, 2.08, 18.07], [-2.81, 5.04, 19.71], [-0.91, 2.59, 19.66], [-2.76, 0.05, 19.7], [-0.95, 7.63, 19.67], [-0.82, 4.51, 19.65], [-2.77, 2.02, 19.69], [-1.01, 9.5, 19.74], [-2.8, 7.12, 19.67], [-5.6, 10.08, 21.35], [-3.7, 7.66, 21.26], [-5.56, 5.12, 21.28], [-3.77, 2.55, 21.28], [-3.61, 9.57, 21.29], [-5.56, 7.08, 21.26], [-3.83, 4.43, 21.36], [-5.6, 2.05, 21.23], [-2.87, 5.0, 23.06], [-0.98, 2.54, 22.82], [-2.88, 0.04, 22.96], [-1.01, 7.6, 22.9], [-0.9, 4.44, 22.78], [-2.83, 2.01, 22.91], [-1.17, 9.45, 23.1], [-2.83, 7.07, 22.88], [-5.83, 0.01, 24.71], [-3.86, 7.7, 24.33], [-5.62, 5.11, 24.45], [-3.89, 2.56, 24.43], [-3.89, 9.53, 24.41], [-5.57, 6.97, 24.35], [-3.94, 4.38, 24.71], [-5.63, 1.98, 24.32], [-8.47, 4.99, 6.66], [-6.7, 2.71, 7.24], [-8.17, 0.13, 7.11], [-6.78, 7.66, 7.15], [-6.54, 4.47, 6.95], [-8.33, 1.93, 7.03], [-6.63, 9.41, 6.74], [-8.4, 6.93, 7.02], [-11.16, 10.06, 8.34], [-9.32, 7.6, 8.48], [-0.02, 5.1, 8.44], [-9.35, 2.55, 8.48], [-9.18, 9.51, 8.48], [-11.18, 7.06, 8.49], [-9.46, 4.41, 8.36], [-11.18, 2.03, 8.53], [-8.41, 5.04, 10.01], [-6.5, 2.62, 10.12], [-8.34, 0.04, 10.08], [-6.55, 7.6, 10.11], [-6.41, 4.52, 10.08], [-8.36, 2.01, 10.09], [-6.6, 9.48, 10.02], [-8.4, 7.12, 10.1], [-11.18, 10.11, 11.67], [-9.28, 7.68, 11.67], [-11.15, 5.11, 11.67], [-9.32, 2.54, 11.67], [-9.19, 9.58, 11.67], [-11.14, 7.07, 11.67], [-9.43, 4.41, 11.67], [-11.18, 2.08, 11.67], [-8.39, 5.05, 13.27], [-6.48, 2.63, 13.27], [-8.35, 0.05, 13.27], [-6.53, 7.6, 13.27], [-6.39, 4.53, 13.27], [-8.35, 2.01, 13.27], [-6.63, 9.47, 13.27], [-8.39, 7.13, 13.27], [-11.18, 10.11, 14.87], [-9.28, 7.68, 14.87], [-11.15, 5.11, 14.87], [-9.32, 2.54, 14.87], [-9.19, 9.58, 14.87], [-11.14, 7.07, 14.87], [-9.43, 4.41, 14.87], [-11.18, 2.08, 14.87], [-8.39, 5.05, 16.47], [-6.48, 2.63, 16.47], [-8.35, 0.05, 16.47], [-6.53, 7.6, 16.47], [-6.39, 4.53, 16.47], [-8.35, 2.01, 16.47], [-6.63, 9.47, 16.47], [-8.39, 7.13, 16.47], [-11.18, 10.11, 18.07], [-9.28, 7.68, 18.07], [-11.15, 5.11, 18.07], [-9.32, 2.54, 18.07], [-9.19, 9.58, 18.07], [-11.14, 7.07, 18.07], [-9.43, 4.41, 18.07], [-11.18, 2.08, 18.07], [-8.38, 5.03, 19.67], [-6.48, 2.62, 19.66], [-8.34, 0.06, 19.64], [-6.52, 7.61, 19.66], [-6.38, 4.52, 19.68], [-8.35, 2.02, 19.64], [-6.61, 9.48, 19.7], [-8.37, 7.1, 19.63], [-0.02, 10.04, 21.46], [-9.29, 7.67, 21.18], [-0.0, 5.11, 21.23], [-9.37, 2.54, 21.18], [-9.21, 9.56, 21.15], [-11.18, 7.09, 21.27], [-9.45, 4.42, 21.28], [-0.03, 2.01, 21.25], [-8.36, 5.04, 22.89], [-6.51, 2.58, 22.81], [-8.41, 0.01, 22.76], [-6.54, 7.62, 22.86], [-6.4, 4.48, 22.85], [-8.35, 1.95, 22.73], [-6.69, 9.48, 22.97], [-8.36, 7.11, 22.77], [-0.17, 10.05, 24.8], [-9.44, 7.79, 24.1], [-11.02, 5.04, 24.13], [-9.49, 2.44, 24.08], [-9.58, 9.57, 24.07], [-11.03, 6.88, 24.24], [-9.43, 4.22, 24.34], [-0.02, 1.92, 24.3], [-8.84, 6.73, 43.75], [-7.36, 5.76, 42.86], [-5.54, 6.54, 43.05], [-9.51, 8.0, 42.29], [-7.79, 4.15, 41.83], [-5.95, 7.92, 41.14], [-4.3, 9.48, 40.52], [-8.12, 5.5, 39.93], [-6.29, 6.73, 39.13], [-4.7, 5.46, 38.76], [-8.58, 3.99, 38.17], [-6.86, 7.99, 37.58], [-5.26, 9.26, 37.22], [-9.04, 5.47, 36.39], [-7.29, 6.94, 35.83], [-5.55, 5.47, 35.25], [-9.32, 4.2, 34.43], [-7.71, 7.99, 34.07], [-6.0, 9.04, 33.47], [-4.29, 7.99, 32.89], [-8.28, 6.73, 32.53], [-6.46, 5.47, 31.69], [-4.67, 6.92, 31.15], [-8.61, 7.99, 30.6], [-6.81, 4.12, 29.84], [-5.15, 8.0, 29.44], [-8.93, 6.52, 28.83], [-7.16, 5.43, 28.34], [-5.57, 6.64, 28.0], [-9.77, 4.35, 26.22], [-7.42, 4.69, 26.46], [-6.42, 7.68, 25.98], [-3.25, 9.25, 43.75], [-1.77, 8.29, 42.86], [-11.13, 9.07, 43.05], [-3.92, 0.42, 42.29], [-2.2, 6.68, 41.83], [-0.36, 0.34, 41.14], [-9.89, 1.9, 40.52], [-2.53, 8.03, 39.93], [-0.7, 9.26, 39.13], [-10.29, 7.99, 38.76], [-2.98, 6.52, 38.17], [-1.27, 0.41, 37.58], [-10.85, 1.67, 37.22], [-3.45, 8.0, 36.39], [-1.7, 9.47, 35.83], [-11.14, 8.0, 35.25], [-3.73, 6.73, 34.43], [-2.12, 0.41, 34.07], [-0.41, 1.46, 33.47], [-9.88, 0.41, 32.89], [-2.68, 9.26, 32.53], [-0.87, 8.0, 31.69], [-10.34, 9.48, 31.09], [-2.97, 0.41, 30.53], [-1.18, 6.73, 29.77], [-10.73, 0.37, 29.27], [-3.52, 9.08, 28.73], [-1.86, 7.9, 28.21], [-0.23, 9.18, 27.7], [-3.74, 4.81, 26.57], [-2.46, 6.93, 26.46], [-0.42, 2.68, 26.07], [-8.84, 1.67, 43.75], [-7.36, 0.71, 42.86], [-5.54, 1.49, 43.05], [-9.51, 2.95, 42.29], [-7.79, 9.21, 41.83], [-5.95, 2.87, 41.14], [-4.3, 4.42, 40.52], [-8.12, 0.45, 39.93], [-6.29, 1.68, 39.13], [-4.7, 0.41, 38.76], [-8.58, 9.04, 38.17], [-6.86, 2.94, 37.58], [-5.26, 4.2, 37.22], [-9.04, 0.41, 36.39], [-7.29, 1.89, 35.83], [-5.55, 0.41, 35.25], [-9.32, 9.25, 34.43], [-7.71, 2.94, 34.07], [-6.0, 3.99, 33.47], [-4.29, 2.94, 32.89], [-8.28, 1.67, 32.53], [-6.46, 0.41, 31.69], [-4.71, 1.87, 31.15], [-8.68, 2.83, 30.49], [-6.78, 9.2, 29.86], [-5.26, 2.88, 29.41], [-9.12, 1.46, 28.63], [-7.36, 0.31, 28.34], [-5.74, 1.51, 27.95], [-9.45, 7.97, 27.06], [-7.76, 9.53, 26.54], [-6.28, 2.74, 25.99], [-3.25, 4.2, 43.75], [-1.77, 3.23, 42.86], [-11.13, 4.02, 43.05], [-3.92, 5.47, 42.29], [-2.2, 1.62, 41.83], [-0.36, 5.39, 41.14], [-9.89, 6.95, 40.52], [-2.53, 2.98, 39.93], [-0.7, 4.21, 39.13], [-10.29, 2.93, 38.76], [-2.98, 1.46, 38.17], [-1.27, 5.47, 37.58], [-10.85, 6.73, 37.22], [-3.45, 2.94, 36.39], [-1.7, 4.42, 35.83], [-11.14, 2.94, 35.25], [-3.73, 1.67, 34.43], [-2.12, 5.47, 34.07], [-0.41, 6.52, 33.47], [-9.88, 5.47, 32.89], [-2.68, 4.2, 32.53], [-0.87, 2.94, 31.69], [-10.31, 4.42, 31.11], [-2.96, 5.37, 30.49], [-1.15, 1.67, 29.68], [-10.65, 5.54, 29.38], [-3.55, 3.87, 28.71], [-2.27, 2.38, 28.19], [-0.23, 4.54, 27.74], [-3.56, 9.43, 26.34], [-2.5, 1.55, 26.44], [-0.13, 6.43, 26.15]], "largest_force_eV_per_A": 0.042}, "notes_on_the_results": {"warnings": ["The joined cell has rearranged, moving an atom of Cu in CuBSe₂ by 2.3 Å, and another search could end elsewhere."]}, "run_times": ["structure search with the learned potential PET-MAD and D3 (320 atoms): 1,375 s on 16 vCPUs (AMD EPYC).", "r²SCAN+rVV10 potentials and edges of a bulk crystal in our DFT code, 2 runs (8 atoms): 4 to 9 s each on 16 vCPUs (AMD EPYC).", "HSE06 band edges of a bulk crystal in our DFT code, 2 runs (8 atoms): 8 to 15 s each on 16 vCPUs (AMD EPYC).", "r²SCAN+rVV10 relaxation of a slab in our DFT code, 5 runs (128 to 320 atoms): 81 to 2,544 s each on 16 vCPUs (AMD EPYC, Intel Xeon).", "r²SCAN+rVV10 single point of a slab in our DFT code, 5 runs (128 to 320 atoms): 52 to 498 s each on 16 vCPUs (AMD EPYC, Intel Xeon)."]}